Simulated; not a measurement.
{"title": "Ordered monolayers of R–SiMe₂(NMe₂) (R = octadecyl) on hydroxylated monoclinic HfO₂(001), with 7.6 bridging OH per nm²", "method": "Plane-wave PAW DFT in VASP 6.6.1, at 0 K with no vibrations. rev-vdW-DF2 relaxed the structures, and r²SCAN+rVV10, optB88-vdW and BEEF-vdW are single points on those. The three vdW-DFs use VASP's recommended PAW datasets at 500 eV, and r²SCAN+rVV10 harder ones at 600 eV. The single points have real-space projectors, a dipole correction and on a metal a finer mesh of k-points than the relaxations. Smearing is Gaussian, of 0.15 eV on a metal and otherwise 0.03, and energies are extrapolated to none. At each density, rigid molecules with extended chains were packed from random starts, the learned potential PET-MAD-S with D3 relaxed and varied the best of those, and DFT relaxed the lowest few. The free molecule is the lowest of up to four conformers, with its chain extended. Where a layer seemed to lie too high it had a further start, which was built from a like layer with another tail or on a like face, or came from a longer search on the potential.", "known_errors": "This kind of calculation missed our marks against measured monolayers, each of which was compared at its measured density, or else at the one with the lowest energy per molecule. For 33 layers the change of work function was off by 0.5 to 0.6 eV (69 to 87%, by the functional), mostly too negative, which is about as poor as guessing one value. Only 8 of those were measured from a clean face, and there rev-vdW-DF2 was off by 0.4 eV (56%). The tilts of 22 were off by 23° (109%), mostly too large. The thicknesses of 13 were off by 18%, and the densities of 18 by 19%, both mostly too small. The energies are unchecked. A second, harder search of 55 random layers found a packing over 0.1 eV lower for 3 of them, by up to 0.3 eV (16%). It moved their changes of work function, which depend strongly on the packing, by about 0.14 eV (12%) on average, and by up to 1.6 eV. Finer k-points moved 16 layers' energies by at most 0.02 eV (0.3% on average). The layer is a perfect crystal with at most three molecules in its cell, on a flat face. So small a cell can space the heads unevenly, which overstates a layer's crowding. A real layer has disordered chains, domains and pinholes, and may rebuild the face, as thiolates do on Cu, Ag and Au by binding adatoms. The search started from the stated form of the head, with acidic protons free to move, so another form may be lower. No barrier to forming the layer, or to its falling apart, was calculated. The energies leave out the entropy that a gas loses on binding, and any solvent, so they don't by themselves say which density forms. ", "face": {"name": "hydroxylated monoclinic HfO₂(001), with 7.6 bridging OH per nm²", "made": "The slab was cut from the bulk crystal, with 4 trilayers, of which the lowest is held. Water was split on it, at places that were sought with the learned potential PET-MAD and ranked in r²SCAN+rVV10. Its back has the same ending, which is held too. It keeps the lattice constants of r²SCAN+rVV10, and was relaxed again in each layer's own cell."}, "molecule": {"formula": "C₂₂H₄₉NSi", "smiles": "CN(C)[Si](C)(C)CCCCCCCCCCCCCCCCCC", "R": "octadecyl"}, "equation": "O–H* + R–SiMe₂(NMe₂) → O–SiMe₂R* + HNMe₂", "notation": "* marks what is on the face, and a negative energy is downhill from the clean face and the gas. A tilt is from the face's normal, and the thickness runs from the clean face's highest atom to each molecule's highest, both other than H, and is averaged over the cell's molecules. The change of work function is that of the vacuum level over the face, against that under the slab. It leaves out band bending.", "layers": [{"molecules_per_nm²": 2.53, "area_per_molecule_Å²": 39.6, "molecules_in_the_cell": 2, "k_points": "2×3", "energy_of_the_equation_per_molecule_eV": {"rev-vdW-DF2": -2.05, "r²SCAN+rVV10": -2.11, "optB88-vdW": -2.75, "BEEF-vdW": -1.75}, "energy_per_area_in_rev-vdW-DF2_eV_per_nm²": -5.2, "change_of_work_function_eV": {"rev-vdW-DF2": -0.34, "r²SCAN+rVV10": -0.32, "optB88-vdW": -0.33, "BEEF-vdW": -0.3}, "tilt_of_each_tail_degrees": [64, 57], "thickness_Å": 13.6, "gauche_bonds_within_the_cell's_tails": 1, "each_molecule's_bonds_to_the_face_Å": ["Si–O 1.69", "Si–O 1.69"], "packings_relaxed_with_the_potential": 80, "DFT's_other_packings_above_it_eV_per_molecule": [0.1, 0.15, 0.17]}], "structure_of_one_layer": {"molecules_per_nm²": 2.53, "cell_Å": [[-10.179, 5.184, 0.0], [-5.089, -5.184, 0.0], [0.0, 0.0, 60.0]], "atoms_Å": ["O -6.35 1.32 1.47 held", "H -6.89 1.96 1.00 held", "O -10.93 -1.30 1.77 held", "O -14.08 0.79 2.10 held", "H -14.70 0.19 1.64 held", "Hf -12.27 -0.22 2.69 held", "Hf -5.11 2.41 2.92 held", "O -3.36 -1.75 3.22 held", "O -11.68 1.22 4.03 held", "O -11.23 3.89 4.31", "O -4.28 -3.53 4.85", "Hf -7.71 2.77 5.21", "Hf -10.57 0.21 5.66", "O -8.88 -0.93 5.95", "O -7.05 1.33 6.61", "O -1.46 -1.35 6.87", "O -4.74 -4.31 7.55", "Hf -3.03 -0.23 7.82", "Hf -5.89 2.40 8.29", "O -4.19 -1.73 8.57", "O -12.55 1.27 9.18", "O -12.09 -1.24 9.46", "O -5.21 1.81 10.30", "Hf -8.50 2.75 10.55", "Hf -1.37 0.24 10.81", "O -9.67 -0.75 11.40", "H -9.01 -0.04 11.71", "O -7.86 1.23 11.73", "O -12.37 -1.35 12.01", "O -6.35 -3.86 1.47 held", "H -6.89 -3.22 1.00 held", "O -5.84 -1.30 1.77 held", "O -8.99 0.79 2.10 held", "H -9.61 0.19 1.64 held", "Hf -7.19 -0.22 2.69 held", "Hf -5.11 -2.78 2.92 held", "O -8.45 3.44 3.22 held", "O -6.59 1.22 4.03 held", "O -11.23 -1.30 4.31", "O -9.37 1.64 4.84", "Hf -7.71 -2.41 5.20", "Hf -5.48 0.22 5.66", "O -3.78 -0.91 5.93", "O -7.05 -3.86 6.60", "O -11.64 -1.35 6.89", "O -9.82 0.89 7.55", "Hf -13.21 -0.24 7.82", "Hf -5.90 -2.79 8.28", "O -9.29 3.46 8.60", "O -7.46 1.28 9.19", "O -7.00 -1.23 9.46", "O -5.20 -3.41 10.28", "Hf -8.52 -2.39 10.58", "Hf -11.52 0.19 10.81", "O -4.53 -0.72 11.16", "H -3.92 -0.02 11.56", "O -2.85 1.25 11.70", "O -7.07 -1.41 12.04", "O -11.44 1.32 1.47 held", "H -11.98 1.96 1.00 held", "O -10.93 3.89 1.77 held", "O -3.90 0.79 2.10 held", "H -4.53 0.19 1.64 held", "Hf -2.10 -0.22 2.69 held", "Hf -10.20 2.41 2.92 held", "O -8.45 -1.75 3.22 held", "O -6.59 -3.96 4.03 held", "O -6.14 -1.29 4.31", "O -4.28 1.65 4.84", "Hf -2.62 -2.41 5.20", "Hf -5.48 -4.97 5.66", "O -8.87 4.27 5.94", "O -12.14 1.32 6.60", "O -6.55 -1.35 6.89", "O -4.73 0.89 7.56", "Hf -8.12 -0.23 7.83", "Hf -10.98 2.40 8.28", "O -9.31 -1.67 8.65", "O -7.48 -3.89 9.18", "O -1.90 -1.22 9.44", "O -10.28 1.77 10.29", "Hf -3.41 -2.42 10.51", "Hf -6.42 0.21 10.81", "O -9.70 4.43 11.24", "H -14.15 -0.06 11.58", "O -12.91 1.28 11.70", "O -2.15 -1.35 12.00", "H -11.75 3.19 12.44", "Si -7.43 3.72 13.69", "C -6.35 2.32 14.31", "C -9.21 3.39 14.17", "C -6.82 5.33 14.46", "C -7.24 5.48 15.93", "C -6.49 6.60 16.67", "C -5.03 6.25 16.94", "C -4.31 7.26 17.83", "C -2.82 6.95 17.99", "C -2.09 7.92 18.92", "C -0.59 7.68 18.98", "C 0.14 8.63 19.93", "C 1.65 8.40 19.98", "C 2.38 9.35 20.93", "C 3.89 9.10 20.99", "C 4.62 10.05 21.94", "C 6.11 9.77 22.06", "C 6.83 10.73 23.01", "C 8.30 10.39 23.24", "C 9.01 11.37 24.17", "C 10.45 10.97 24.48", "H -6.90 1.37 14.30", "H -5.48 2.23 13.64", "H -5.98 2.51 15.33", "H -9.59 2.47 13.68", "H -9.26 3.21 15.26", "H -9.89 4.23 13.93", "H -7.20 6.19 13.88", "H -5.72 5.34 14.37", "H -8.33 5.68 15.97", "H -7.09 4.53 16.48", "H -7.00 6.81 17.63", "H -6.55 7.53 16.08", "H -4.98 5.25 17.42", "H -4.48 6.15 15.99", "H -4.42 8.28 17.40", "H -4.80 7.30 18.82", "H -2.70 5.92 18.37", "H -2.34 6.96 17.00", "H -2.29 8.96 18.59", "H -2.52 7.85 19.94", "H -0.39 6.63 19.29", "H -0.16 7.78 17.97", "H -0.07 9.68 19.63", "H -0.28 8.52 20.95", "H 1.85 7.36 20.29", "H 2.07 8.50 18.96", "H 2.19 10.40 20.61", "H 1.95 9.26 21.94", "H 4.07 8.06 21.31", "H 4.32 9.19 19.97", "H 4.47 11.10 21.60", "H 4.15 9.99 22.94", "H 6.25 8.73 22.42", "H 6.58 9.81 21.06", "H 6.75 11.76 22.61", "H 6.31 10.74 23.98", "H 8.38 9.37 23.66", "H 8.83 10.35 22.27", "H 9.00 12.38 23.71", "H 8.44 11.46 25.11", "H 10.49 9.99 24.99", "H 11.05 10.89 23.56", "H 10.94 11.71 25.14", "Si -6.55 -1.83 13.60", "C -5.92 -3.61 13.76", "C -7.97 -1.52 14.78", "C -5.02 -0.85 14.12", "C -4.76 -0.81 15.64", "C -3.38 -0.21 15.94", "C -2.94 -0.24 17.41", "C -1.54 0.37 17.58", "C -0.94 0.24 18.98", "C 0.46 0.86 19.06", "C 1.16 0.71 20.41", "C 2.55 1.33 20.43", "C 3.30 1.20 21.76", "C 4.68 1.85 21.73", "C 5.47 1.70 23.03", "C 6.84 2.39 22.98", "C 7.66 2.23 24.26", "C 8.99 2.97 24.21", "C 9.85 2.80 25.46", "C 11.19 3.54 25.38", "C 12.05 3.39 26.63", "H -6.70 -4.38 13.74", "H -5.15 -3.81 12.98", "H -5.38 -3.69 14.72", "H -8.33 -0.48 14.68", "H -8.81 -2.19 14.57", "H -7.66 -1.67 15.83", "H -5.01 0.19 13.74", "H -4.15 -1.33 13.64", "H -5.54 -0.23 16.16", "H -4.81 -1.84 16.07", "H -3.36 0.83 15.58", "H -2.62 -0.76 15.34", "H -3.67 0.30 18.04", "H -2.93 -1.29 17.77", "H -0.86 -0.10 16.85", "H -1.58 1.44 17.30", "H -1.60 0.72 19.73", "H -0.88 -0.83 19.26", "H 1.10 0.40 18.28", "H 0.40 1.94 18.80", "H 0.53 1.17 21.20", "H 1.23 -0.37 20.67", "H 3.16 0.87 19.64", "H 2.47 2.41 20.16", "H 2.70 1.66 22.57", "H 3.40 0.13 22.01", "H 5.27 1.41 20.90", "H 4.57 2.93 21.48", "H 4.88 2.12 23.87", "H 5.60 0.63 23.25", "H 7.42 1.98 22.13", "H 6.70 3.46 22.77", "H 7.07 2.60 25.12", "H 7.84 1.15 24.45", "H 9.57 2.62 23.32", "H 8.80 4.05 24.04", "H 9.29 3.15 26.34", "H 10.05 1.72 25.63", "H 11.75 3.19 24.50", "H 10.99 4.62 25.20", "H 11.54 3.81 27.51", "H 12.25 2.33 26.84", "H 13.01 3.90 26.53"]}, "run_times": ["rev-vdW-DF2 relaxation of a molecule in VASP, with the learned potential PET-MAD-S choosing the steps, 4 runs (73 atoms): 922 to 1,133 s each on 32 vCPUs (AMD EPYC, Intel Xeon).", "single points of a molecule in VASP, in rev-vdW-DF2, optB88-vdW, BEEF-vdW (73 atoms): 814 s on 32 vCPUs (AMD EPYC).", "single points of a molecule in VASP, in r²SCAN+rVV10 (73 atoms): 543 s on 32 vCPUs (AMD EPYC).", "rev-vdW-DF2 relaxation of a molecule in VASP, with the learned potential PET-MAD-S choosing the steps (10 atoms): 458 s on 8 vCPUs (AMD EPYC).", "single points of a molecule in VASP, in rev-vdW-DF2, optB88-vdW, BEEF-vdW (10 atoms): 708 s on 8 vCPUs (AMD EPYC).", "single points of a molecule in VASP, in r²SCAN+rVV10 (10 atoms): 599 s on 8 vCPUs (AMD EPYC).", "search over packings with the learned potential PET-MAD-S and D3 (216 atoms): 2,010 s on 32 vCPUs (Intel Xeon).", "rev-vdW-DF2 relaxation in VASP, with the learned potential PET-MAD-S choosing the steps, 6 runs (90 to 216 atoms): 1,241 to 4,775 s each on 32 vCPUs (AMD EPYC, Intel Xeon).", "single points in VASP, in rev-vdW-DF2, optB88-vdW, BEEF-vdW, 2 runs (90 to 216 atoms): 1,589 to 3,102 s each on 32 vCPUs (AMD EPYC).", "single points in VASP, in r²SCAN+rVV10, 2 runs (90 to 216 atoms): 3,986 to 4,107 s each on 32 vCPUs (AMD EPYC).", "single points in VASP, in rev-vdW-DF2, with spin (216 atoms): 2,563 s on 32 vCPUs (AMD EPYC)."]}